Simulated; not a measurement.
{"subject": "Diffusion of Ge in place of Ni, with one Ni vacancy, along the Σ3 (111)[1-10] symmetric tilt boundary of NiAl (CsCl type)", "series": ["Vacancies, alone or with a guest, diffusing along the Σ3 (111)[1-10] symmetric tilt boundary of NiAl (CsCl type), in which the moving element changes", "Diffusion of Ge in place of Ni, with one Ni vacancy, along grain boundaries of NiAl (CsCl type), in which the boundary changes"], "method": "Plane-wave PAW r²SCAN, at a cutoff of 480 eV, with no spin–orbit coupling, zero-point energy, tunnelling or entropy. The periodic cell has 128 sites and one defect, 8.1 Å from its images. Its size is fixed, as are the atoms at its second boundary, 13.6 Å away. The perfect crystal's cell has 128 sites, and meshes that are about as dense. A learned potential proposed the defect's forms and the hops between them, some of several atoms at once, within about 4.5 Å of the boundary. An optimiser of ours then relaxed on r²SCAN's forces the forms that might be lowest, and the forms and saddles of the lowest routes, aiming at 0.03 eV/Å, on 6 k-points and with a Gaussian smearing of 0.25 eV. Those runs had no spin. It passed by those of the host's hops that the potential, corrected by the case's DFT results, put about 0.3 eV or more under their route's top. Hops in which atoms pass from site to site in a ring round the cell, or that take an antisite about half its width from the rest of the defect, were left out. Each relaxed hop was traced from end to end, in steps that move no atom by more than about 1 Å, so a short one may have no points but its ends and its top. No frequencies were calculated. Each energy is a single point on 35 k-points, with a search for lower electronic states, extrapolated from a smearing of 0.15 eV. There the program solves a few k-points and interpolates to the rest, and the search's trials take a coarser mesh. The other methods are such single points on r²SCAN's deciding structures, on 35 k-points, scaled to their own volume of NiAl: PBEsol (360 eV, lengths × 0.9993) and RPBE (360 eV, lengths × 1.0186). Lengths, charges and moments are r²SCAN's. A route is a chain of hops that carries Ge on without end, at least partly along the named direction, and its migration barrier is its highest point over that defect's lowest form. A guest and its vacancy or extra atom travel together, within about half the cell's width, so routes on which they part are left out. Of the host's atoms only Ni was sent from site to site, so forms and routes with antisites weren't sought, though any that turned up count. They could raise or lower the barrier. Each migration barrier counts from the lowest state in its own cell, so where the boundary binds the mover it can have a higher one than the crystal and still carry more.", "known_errors": "In random cases without a gap, a second search, twice as hard and on another potential, changed the easiest direction's value by 0.03 eV on average (2% of the mean value), and by over 0.1 eV in 4 of 32, and the other direction's by 0.02 eV on average (1% of the mean value), and by over 0.1 eV in 3 of 32. In tests, mostly of metals' grain boundaries, a new search in a cell of about twice the area changed the easiest direction's value by 0.15 eV on average (8% of the mean value), and by over 0.1 eV in 7 of 12, and the other direction's by 0.13 eV on average (6% of the mean value), and by over 0.1 eV in 3 of 11. One ordered boundary or interface at 0 K isn't a real one, which is more disordered and has many routes. ", "lab_check": "Too few measurements could be compared to pass or fail our migration barriers in conducting compounds. The mean error of r²SCAN was 1.56 eV for 3 loosely measured activation energies of guests in films of TiN (205% of their size, with all of ours too high). Such measurements disagree widely, and a film may have open gaps between its grains.", "clean_boundary": {"method": "r²SCAN", "crystal": "CsCl type", "sigma": 3, "disorientation_deg": 60.0, "energy_J_m2": 0.834, "excess_volume_A": 0.34, "roomiest_hole_radius_A": 1.94, "roomiest_hole_radius_in_the_bulk_A": 1.6, "repeat_in_coincidence_cells": 1, "found_by": "A search of 665 trials on interatomic potentials, ranked by the learned PET-MAD, varied the grains' slide, the boundary's number of atoms and its repeat, at the crystal's composition. r²SCAN relaxed the lowest candidates, and this is the lowest of those that ended soundly, or the simplest that ties with it."}, "doubts": ["At the boundary a lone Ni vacancy's lowest route passes through antisites in r²SCAN. Those weren't sought systematically beside the guest, so the guest's barrier may be too high, and its values don't compare with that vacancy's.", "Some of these results are doubtful; see the notes after them."], "in_the_perfect_crystal": [{"defect": "Ge in place of Ni, with one Ni vacancy", "searched": {"PET-MAD": {"starts": 20, "forms": 8, "paths": 15}, "r²SCAN": {"forms": 5, "paths": 4}}, "forms": [{"form": "A", "Ge": {"neighbours_A": {"Al": [2.57, 2.57, 2.57, 2.61, 2.61, 2.62, 2.64, 2.66], "Ni": [2.76, 2.76, 2.77, 2.95, 2.95, 2.95]}, "next_atom_beyond_those_A": 3.96, "Voronoi_volume_A3": 13.0, "from_the_nearest_Ni_site_A": 0.12, "Bader_charge_e": -1.58}, "emptiest_Ni_site_before_it_was_emptied": {"neighbours_A": {"Al": [2.48, 2.48, 2.48, 2.48, 2.48, 2.48, 2.48, 2.48], "Ni": [2.86, 2.86, 2.86, 2.86, 2.86, 2.86]}, "next_atom_beyond_those_A": 4.05, "Voronoi_volume_A3": 11.7}, "nearest_atom_to_that_site_now_A": 2.2, "Ge_to_that_A": 4.84, "over_the_lowest_form_eV": {"r²SCAN": 0.0}}, {"form": "B", "Ge": {"neighbours_A": {"Al": [2.59, 2.59, 2.59, 2.59, 2.6, 2.6, 2.61, 2.61], "Ni": [2.82, 2.83, 2.84, 2.85, 2.89, 2.92]}, "next_atom_beyond_those_A": 4.0, "Voronoi_volume_A3": 13.0, "from_the_nearest_Ni_site_A": 0.04, "Bader_charge_e": -1.57}, "emptiest_Ni_site_before_it_was_emptied": {"neighbours_A": {"Al": [2.48, 2.48, 2.48, 2.48, 2.48, 2.48, 2.48, 2.48], "Ni": [2.86, 2.86, 2.86, 2.86, 2.86, 2.86]}, "next_atom_beyond_those_A": 4.05, "Voronoi_volume_A3": 11.7}, "nearest_atom_to_that_site_now_A": 2.35, "Ge_to_that_A": 4.01, "over_the_lowest_form_eV": {"r²SCAN": 0.08}}, {"form": "C", "Ge": {"neighbours_A": {"Al": [2.58, 2.58, 2.58, 2.58, 2.6, 2.6, 2.6, 2.6], "Ni": [2.83, 2.84, 2.84, 2.86, 2.86]}, "next_atom_beyond_those_A": 4.03, "Voronoi_volume_A3": 13.2, "from_the_nearest_Ni_site_A": 0.01, "Bader_charge_e": -1.85}, "emptiest_Ni_site_before_it_was_emptied": {"neighbours_A": {"Al": [2.48, 2.48, 2.48, 2.48, 2.48, 2.48, 2.48, 2.48], "Ni": [2.86, 2.86, 2.86, 2.86, 2.86, 2.86]}, "next_atom_beyond_those_A": 4.05, "Voronoi_volume_A3": 11.7}, "nearest_atom_to_that_site_now_A": 2.44, "Ge_to_that_A": 2.86, "over_the_lowest_form_eV": {"r²SCAN": 0.1}}, {"form": "D", "Ge": {"neighbours_A": {"Ni": [2.38, 2.45, 2.45, 2.45, 2.45, 2.53], "Al": [2.61, 2.73, 2.73, 2.89, 2.92, 3.13, 3.13]}, "next_atom_beyond_those_A": 3.81, "Voronoi_volume_A3": 13.1, "from_the_nearest_Ni_site_A": 2.3, "Bader_charge_e": -0.46}, "antisites": ["Al on Ni, 4.0 Å from the empty site", "Ge on Al, 2.5 Å from the empty site"], "element_of_the_empty_site": "Ni", "emptiest_Ni_site_before_it_was_emptied": {"neighbours_A": {"Al": [2.48, 2.48, 2.48, 2.48, 2.48, 2.48, 2.48, 2.48], "Ni": [2.86, 2.86, 2.86, 2.86, 2.86, 2.86]}, "next_atom_beyond_those_A": 4.05, "Voronoi_volume_A3": 11.7}, "nearest_atom_to_that_site_now_A": 0.04, "Ge_to_that_A": 2.65, "host_atoms_well_off_their_sites": 1, "over_the_lowest_form_eV": {"r²SCAN": 0.12}}, {"form": "E", "Ge": {"neighbours_A": {"Ni": [2.41, 2.43, 2.43, 2.46, 2.46, 2.48], "Al": [2.61, 2.75, 2.88, 2.88, 2.94, 2.94, 3.11]}, "next_atom_beyond_those_A": 3.95, "Voronoi_volume_A3": 13.1, "from_the_nearest_Ni_site_A": 2.39, "Bader_charge_e": -0.47}, "antisites": ["Al on Ni, 2.9 Å from the empty site", "Ge on Al, 2.5 Å from the empty site"], "element_of_the_empty_site": "Ni", "emptiest_Ni_site_before_it_was_emptied": {"neighbours_A": {"Al": [2.48, 2.48, 2.48, 2.48, 2.48, 2.48, 2.48, 2.48], "Ni": [2.86, 2.86, 2.86, 2.86, 2.86, 2.86]}, "next_atom_beyond_those_A": 4.05, "Voronoi_volume_A3": 11.7}, "nearest_atom_to_that_site_now_A": 0.07, "Ge_to_that_A": 2.57, "host_atoms_well_off_their_sites": 1, "over_the_lowest_form_eV": {"r²SCAN": 0.38}}], "main_hops": [{"hop": 1, "between_forms": ["C", "C"], "atoms_that_move_A": [["Ge", 2.85]], "Ge_at_the_top": {"neighbours_A": {"Al": [2.29, 2.36, 2.4, 2.47]}, "next_atom_beyond_those_A": 2.84, "Voronoi_volume_A3": 16.1}, "top_over_its_two_ends_eV": {"r²SCAN": [2.03, 2.03]}, "top_over_the_lowest_form_eV": {"r²SCAN": 2.12}}, {"hop": 2, "between_forms": ["D", "E"], "atoms_that_move_A": [["Ni", 2.91]], "Ni_at_the_top": {"neighbours_A": {"Ge": [2.15], "Al": [2.24, 2.31, 2.43]}, "next_atom_beyond_those_A": 2.78, "Voronoi_volume_A3": 15.1}, "top_over_its_two_ends_eV": {"r²SCAN": [2.54, 2.28]}, "top_over_the_lowest_form_eV": {"r²SCAN": 2.66}}], "lowest_route_in_any_direction": {"hops_in_a_repeat": 9, "repeat_A": 2.86, "highest_hop": 2, "migration_barrier_eV": {"r²SCAN": 2.66, "PBEsol": 2.59, "RPBE": 2.38}}}], "at_the_boundary": [{"defect": "Ge in place of Ni, with one Ni vacancy", "searched": {"PET-MAD": {"starts": 52, "forms": 44, "paths": 187}, "r²SCAN": {"forms": 9, "paths": 3, "further_tops_looked_at": 4}}, "forms": [{"form": "A", "Ge": {"height_A": 0.0, "neighbours_A": {"Al": [2.64, 2.64, 2.65, 2.88, 2.88, 2.88, 2.88, 2.89, 2.89]}, "next_atom_beyond_those_A": 3.42, "Voronoi_volume_A3": 17.0, "from_the_nearest_Ni_site_A": 1.18, "Bader_charge_e": -1.64}, "emptiest_Ni_site_before_it_was_emptied": {"height_A": 1.18, "neighbours_A": {"Al": [2.34, 2.41, 2.41, 2.41, 2.62, 2.62, 2.62], "Ni": [2.36, 2.72, 2.72, 2.72]}, "next_atom_beyond_those_A": 3.76, "Voronoi_volume_A3": 11.8}, "nearest_atom_to_that_site_now_A": 1.19, "Ge_to_that_A": 1.19, "over_the_lowest_form_eV": {"r²SCAN": 0.0}}, {"form": "B", "Ge": {"height_A": 1.08, "neighbours_A": {"Ni": [2.25, 2.67, 2.69, 2.69], "Al": [2.56, 2.58, 2.58, 2.61, 2.77, 2.77, 2.79]}, "next_atom_beyond_those_A": 3.69, "Voronoi_volume_A3": 13.5, "from_the_nearest_Ni_site_A": 0.1, "Bader_charge_e": -1.36}, "emptiest_Ni_site_before_it_was_emptied": {"height_A": 4.29, "neighbours_A": {"Al": [2.46, 2.46, 2.46, 2.48, 2.48, 2.48, 2.49, 2.53], "Ni": [2.88, 2.88, 2.88, 2.9, 2.9, 2.9]}, "next_atom_beyond_those_A": 3.89, "Voronoi_volume_A3": 11.8}, "nearest_atom_to_that_site_now_A": 2.29, "Ge_to_that_A": 3.97, "over_the_lowest_form_eV": {"r²SCAN": 0.0}}, {"form": "C", "Ge": {"height_A": 2.11, "neighbours_A": {"Ni": [2.32, 2.39, 2.39, 2.4, 2.4], "Al": [2.6, 2.74, 2.74, 2.87]}, "next_atom_beyond_those_A": 3.09, "Voronoi_volume_A3": 14.0, "from_the_nearest_Ni_site_A": 2.18}, "antisites": ["Al on Ni, 3.9 Å from the empty site", "Ge on Al, 2.5 Å from the empty site"], "element_of_the_empty_site": "Ni", "emptiest_Ni_site_before_it_was_emptied": {"height_A": 1.18, "neighbours_A": {"Al": [2.34, 2.41, 2.41, 2.41, 2.62, 2.62, 2.62], "Ni": [2.36, 2.72, 2.72, 2.72]}, "next_atom_beyond_those_A": 3.76, "Voronoi_volume_A3": 11.8}, "nearest_atom_to_that_site_now_A": 0.13, "Ge_to_that_A": 2.63, "host_atoms_well_off_their_sites": 1, "over_the_lowest_form_eV": {"r²SCAN": 0.28}}, {"form": "D", "Ge": {"height_A": 1.94, "neighbours_A": {"Ni": [2.35, 2.38, 2.43, 2.44, 2.46], "Al": [2.56, 2.77, 2.91, 2.93]}, "next_atom_beyond_those_A": 3.03, "Voronoi_volume_A3": 14.4, "from_the_nearest_Ni_site_A": 2.35}, "antisites": ["Al on Ni, 2.7 Å from the empty site", "Ge on Al, 2.5 Å from the empty site"], "element_of_the_empty_site": "Ni", "emptiest_Ni_site_before_it_was_emptied": {"height_A": 1.18, "neighbours_A": {"Al": [2.34, 2.41, 2.41, 2.41, 2.62, 2.62, 2.62], "Ni": [2.36, 2.72, 2.72, 2.72]}, "next_atom_beyond_those_A": 3.76, "Voronoi_volume_A3": 11.8}, "nearest_atom_to_that_site_now_A": 0.18, "Ge_to_that_A": 2.52, "host_atoms_well_off_their_sites": 1, "over_the_lowest_form_eV": {"r²SCAN": 0.83}}, {"form": "E", "Ge": {"height_A": 2.43, "neighbours_A": {"Al": [2.52, 2.55, 2.55, 2.62, 2.62, 2.65, 2.65, 2.72], "Ni": [2.57, 2.57, 2.94, 3.05, 3.05]}, "next_atom_beyond_those_A": 4.01, "Voronoi_volume_A3": 13.2, "from_the_nearest_Ni_site_A": 0.16, "Bader_charge_e": -1.75}, "emptiest_Ni_site_before_it_was_emptied": {"height_A": 1.18, "neighbours_A": {"Al": [2.34, 2.41, 2.41, 2.41, 2.62, 2.62, 2.62], "Ni": [2.36, 2.72, 2.72, 2.72]}, "next_atom_beyond_those_A": 3.76, "Voronoi_volume_A3": 11.8}, "nearest_atom_to_that_site_now_A": 2.16, "Ge_to_that_A": 2.7, "over_the_lowest_form_eV": {"r²SCAN": 1.34}}], "main_hops": [{"hop": 1, "between_forms": ["D", "E"], "atoms_that_move_A": [["Al", 2.39], ["Ge", 2.36]], "Ge_at_the_top": {"height_A": 2.36, "neighbours_A": {"Ni": [2.45, 2.67, 2.82], "Al": [2.51, 2.58, 2.6, 2.61, 2.67, 2.73, 2.78, 2.79]}, "next_atom_beyond_those_A": 3.18, "Voronoi_volume_A3": 13.8, "Bader_charge_e": -1.59}, "top_over_its_two_ends_eV": {"r²SCAN": [1.31, 0.8]}, "top_over_the_lowest_form_eV": {"r²SCAN": 2.14}}, {"hop": 2, "between_forms": ["one that isn't listed", "one that isn't listed"], "atoms_that_move_A": [["Ni", 2.66]], "Ni_at_the_top": {"height_A": 1.59, "neighbours_A": {"Al": [2.29, 2.31, 2.32, 2.38], "Ge": [2.31]}, "next_atom_beyond_those_A": 2.76, "Voronoi_volume_A3": 14.6}, "top_over_the_lowest_form_eV": {"r²SCAN": 2.35}}, {"hop": 3, "between_forms": ["D", "C"], "atoms_that_move_A": [["Ni", 2.99]], "Ni_at_the_top": {"height_A": 2.71, "neighbours_A": {"Ge": [2.23], "Al": [2.29, 2.35, 2.46, 2.67], "Ni": [2.6, 2.83]}, "next_atom_beyond_those_A": 2.94, "Voronoi_volume_A3": 14.8, "Bader_charge_e": -1.54}, "top_over_its_two_ends_eV": {"r²SCAN": [1.57, 2.12]}, "top_over_the_lowest_form_eV": {"r²SCAN": 2.4}}], "lowest_route_along_[1-10]": {"hops_in_a_repeat": 8, "repeat_A": {"[1-10]": 2.03, "[11-2]": 3.51}, "highest_hop": 3, "migration_barrier_eV": {"r²SCAN": 2.4, "PBEsol": 2.38, "RPBE": 2.11}}, "lowest_route_along_[11-2]": {"hops_in_a_repeat": 8, "repeat_A": {"[1-10]": 2.03, "[11-2]": 3.51}, "highest_hop": 3, "migration_barrier_eV": {"r²SCAN": 2.4, "PBEsol": 2.38, "RPBE": 2.11}}}], "result": {"in the perfect crystal": {"migration_barrier_eV": {"r²SCAN": 2.66, "PBEsol": 2.59, "RPBE": 2.38}}, "along [1-10]": {"migration_barrier_eV": {"r²SCAN": 2.4, "PBEsol": 2.38, "RPBE": 2.11}}, "along [11-2]": {"migration_barrier_eV": {"r²SCAN": 2.4, "PBEsol": 2.38, "RPBE": 2.11}}, "segregation_energy_eV_negative_if_bound": {"r²SCAN": -1.35, "PBEsol": -1.33, "RPBE": -1.26}, "easiest_top_over_the_lowest_state_in_the_perfect_crystal_eV": {"r²SCAN": 1.04, "PBEsol": 1.05, "RPBE": 0.86}, "easiest_direction_less_the_perfect_crystal_eV": {"r²SCAN": -0.26, "PBEsol": -0.21, "RPBE": -0.26}, "agreement": "The methods agree on the sign. In r²SCAN, PBEsol and RPBE the migration barrier is lower along the boundary. They span 0.05 eV, or 19% of the largest.", "with_the_segregation_energy_counted": {"about": "That difference plus the segregation energy is the change in the activation energy of the flux that this defect carries, while it's dilute and in equilibrium with the perfect crystal. A strongly bound one soon fills its sites, and then gains less. Another defect may carry more.", "easiest_direction_less_the_perfect_crystal_eV": {"r²SCAN": -1.62, "PBEsol": -1.55, "RPBE": -1.52}, "agreement": "The methods agree on the sign. In r²SCAN, PBEsol and RPBE that flux has a lower activation energy along the boundary. They span 0.10 eV, or 6% of the largest."}, "log10_rates": {"about": "The common logarithm of (kT/h) exp(−E/kT), per second, with that migration barrier as E. The prefactor is assumed, and entropies and correlation are left out, so it may be off by a few powers of ten. It's for a defect that is already there.", "at_100_C": {"easiest direction": {"r²SCAN": -19.5, "PBEsol": -19.3, "RPBE": -15.6, "spread": 3.9}, "perfect crystal": {"r²SCAN": -23.0, "PBEsol": -22.1, "RPBE": -19.3, "spread": 3.7}}, "at_400_C": {"easiest direction": {"r²SCAN": -4.8, "PBEsol": -4.7, "RPBE": -2.7, "spread": 2.1}, "perfect crystal": {"r²SCAN": -6.8, "PBEsol": -6.2, "RPBE": -4.7, "spread": 2.1}}}}, "structures": {"of": "Ge in place of Ni, with one Ni vacancy, at the boundary, relaxed in r²SCAN", "cell_A": [[8.0999, 0.0, 0.0], [4.05, 7.0148, 0.0], [0.0, 0.0, 27.1272]], "boundary_at_z_A": 13.56, "symbols": "Al Al Al Al Al Al Al Al Al Al Al Al Ni Ni Ni Ni Ni Ni Ni Ni Al Al Al Al Al Al Al Al Al Al Al Al Al Al Al Al Al Al Al Al Al Al Al Al Al Al Al Al Al Al Al Al Al Al Al Al Al Al Al Al Al Al Al Al Al Al Al Al Al Al Al Al Ni Ni Ni Ni Ni Ni Ni Ni Ni Ni Ni Ni Ni Ni Ni Ni Ni Ni Ni Ni Ni Ni Ni Ni Ni Ni Ni Ni Ni Ni Ni Ni Ni Ni Ni Ni Ni Ni Ni Ni Ni Ni Ni Ni Ni Ni Ni Ni Ni Ni Ni Ni Ni Ni Ge", "lowest_form_A": [[1.01, 0.58, 0.0], [3.04, 1.75, 1.76], [3.04, 1.75, 25.37], [3.04, 4.09, 0.0], [5.06, 5.26, 1.76], [5.06, 5.26, 25.37], [5.06, 0.58, 0.0], [7.09, 1.75, 1.76], [7.09, 1.75, 25.37], [7.09, 4.09, 0.0], [9.11, 5.26, 1.76], [9.11, 5.26, 25.37], [5.06, 2.92, 1.18], [5.06, 2.92, 25.95], [7.09, 6.43, 1.18], [7.09, 6.43, 25.95], [9.11, 2.92, 1.18], [9.11, 2.92, 25.95], [11.14, 6.43, 1.18], [11.14, 6.43, 25.95], [5.06, 2.92, 3.53], [1.01, 0.59, 5.12], [3.04, 1.76, 6.8], [5.07, 2.92, 8.47], [1.02, 0.59, 10.14], [3.02, 1.74, 11.84], [5.07, 2.93, 13.56], [3.02, 1.74, 15.29], [1.02, 0.59, 16.99], [5.07, 2.93, 18.66], [3.04, 1.76, 20.32], [1.01, 0.59, 22.01], [5.06, 2.92, 23.6], [7.09, 6.43, 3.52], [3.04, 4.09, 5.12], [5.07, 5.26, 6.8], [7.08, 6.44, 8.45], [3.04, 4.09, 10.02], [5.07, 5.29, 11.84], [7.36, 6.28, 13.56], [5.07, 5.29, 15.29], [3.04, 4.09, 17.11], [7.08, 6.44, 18.68], [5.07, 5.26, 20.32], [3.04, 4.09, 22.01], [7.09, 6.43, 23.6], [9.11, 2.92, 3.52], [5.07, 0.59, 5.12], [7.09, 1.76, 6.8], [9.12, 2.91, 8.45], [5.07, 0.59, 10.02], [7.12, 1.74, 11.84], [9.12, 3.23, 13.56], [7.11, 1.74, 15.29], [5.07, 0.59, 17.11], [9.12, 2.91, 18.68], [7.09, 1.76, 20.32], [5.07, 0.59, 22.01], [9.11, 2.92, 23.6], [11.14, 6.43, 3.52], [7.09, 4.09, 5.12], [9.12, 5.26, 6.74], [11.16, 6.44, 8.45], [7.09, 4.09, 10.02], [9.12, 5.26, 11.64], [10.88, 6.28, 13.56], [9.12, 5.26, 15.49], [7.09, 4.1, 17.11], [11.16, 6.44, 18.68], [9.12, 5.26, 20.39], [7.09, 4.09, 22.01], [11.14, 6.43, 23.6], [1.01, 0.58, 2.58], [3.04, 1.75, 4.3], [5.07, 2.92, 6.0], [1.02, 0.59, 7.6], [3.01, 1.74, 9.34], [5.07, 2.93, 11.0], [5.07, 2.93, 16.13], [3.01, 1.74, 17.79], [1.01, 0.59, 19.53], [5.07, 2.92, 21.12], [3.04, 1.75, 22.83], [1.01, 0.58, 24.54], [3.04, 4.09, 2.58], [5.06, 5.27, 4.3], [7.08, 6.44, 5.97], [3.03, 4.1, 7.59], [5.07, 5.3, 9.34], [7.1, 6.43, 10.96], [3.04, 4.1, 12.36], [3.04, 4.1, 14.77], [7.1, 6.43, 16.16], [5.07, 5.3, 17.79], [3.03, 4.1, 19.54], [7.08, 6.44, 21.16], [5.06, 5.27, 22.83], [3.04, 4.09, 24.54], [5.06, 0.59, 2.58], [7.09, 1.75, 4.3], [9.12, 2.92, 5.97], [5.07, 0.58, 7.59], [7.12, 1.74, 9.34], [9.12, 2.93, 10.96], [5.07, 0.58, 12.36], [5.07, 0.58, 14.77], [9.12, 2.93, 16.16], [7.12, 1.74, 17.79], [5.07, 0.58, 19.54], [9.12, 2.92, 21.16], [7.09, 1.75, 22.83], [5.06, 0.59, 24.54], [7.09, 4.09, 2.58], [9.12, 5.26, 4.28], [11.15, 6.44, 5.97], [7.1, 4.1, 7.59], [9.12, 5.26, 9.17], [11.14, 6.43, 10.96], [7.1, 4.1, 12.36], [7.1, 4.1, 14.77], [11.14, 6.43, 16.16], [9.12, 5.26, 17.96], [7.1, 4.1, 19.54], [11.15, 6.44, 21.16], [9.11, 5.26, 22.85], [7.09, 4.09, 24.54], [1.01, 0.59, 13.57]], "top_of_the_easiest_route_A": [[1.01, 0.58, 0.0], [3.04, 1.75, 1.76], [3.04, 1.75, 25.37], [3.04, 4.09, 0.0], [5.06, 5.26, 1.76], [5.06, 5.26, 25.37], [5.06, 0.58, 0.0], [7.09, 1.75, 1.76], [7.09, 1.75, 25.37], [7.09, 4.09, 0.0], [9.11, 5.26, 1.76], [9.11, 5.26, 25.37], [5.06, 2.92, 1.18], [5.06, 2.92, 25.95], [7.09, 6.43, 1.18], [7.09, 6.43, 25.95], [9.11, 2.92, 1.18], [9.11, 2.92, 25.95], [11.14, 6.43, 1.18], [11.14, 6.43, 25.95], [5.07, 2.94, 3.52], [1.02, 0.61, 5.08], [3.03, 1.79, 6.79], [5.01, 2.96, 8.43], [0.96, 0.57, 9.96], [3.14, 3.98, 12.44], [5.33, 2.87, 13.67], [3.05, 1.71, 15.44], [1.03, 0.54, 17.12], [5.08, 2.88, 18.71], [3.05, 1.72, 20.38], [1.02, 0.56, 22.03], [5.07, 2.91, 23.62], [7.09, 6.44, 3.52], [3.04, 4.11, 5.07], [5.09, 5.28, 6.71], [7.06, 6.53, 8.44], [3.06, 4.2, 9.87], [5.19, 5.31, 11.62], [7.05, 6.12, 13.69], [5.07, 5.2, 15.4], [3.06, 4.04, 17.12], [7.11, 6.39, 18.71], [5.07, 5.23, 20.38], [3.05, 4.07, 22.03], [7.09, 6.42, 23.61], [9.11, 2.94, 3.53], [5.06, 0.61, 5.08], [7.09, 1.8, 6.72], [9.18, 2.92, 8.56], [5.01, 0.68, 10.01], [7.25, 1.79, 11.63], [8.98, 2.84, 13.61], [7.11, 1.67, 15.45], [5.08, 0.54, 17.1], [9.13, 2.88, 18.71], [7.1, 1.72, 20.38], [5.07, 0.56, 22.03], [9.12, 2.91, 23.61], [11.14, 6.44, 3.51], [7.1, 4.11, 5.11], [9.1, 5.29, 6.73], [11.12, 6.48, 8.41], [7.07, 4.11, 10.01], [9.06, 5.16, 11.62], [11.24, 6.5, 13.62], [9.15, 5.22, 15.36], [7.11, 4.03, 17.15], [11.15, 6.38, 18.7], [9.13, 5.23, 20.37], [7.1, 4.07, 22.04], [11.14, 6.42, 23.61], [1.01, 0.59, 2.57], [3.04, 1.77, 4.27], [5.05, 2.92, 5.97], [0.97, 0.6, 7.52], [2.29, 2.29, 10.86], [5.04, 2.93, 11.09], [1.06, 0.52, 14.78], [5.08, 2.87, 16.19], [3.05, 1.71, 17.91], [1.02, 0.55, 19.57], [5.07, 2.89, 21.18], [3.05, 1.74, 22.85], [1.01, 0.58, 24.55], [3.04, 4.09, 2.57], [5.07, 5.28, 4.25], [7.1, 6.49, 5.98], [3.04, 4.17, 7.48], [5.06, 5.31, 9.13], [7.15, 6.48, 10.98], [3.06, 4.04, 14.73], [7.12, 6.37, 16.2], [5.08, 5.21, 17.91], [3.05, 4.06, 19.57], [7.1, 6.4, 21.17], [5.07, 5.24, 22.86], [3.04, 4.09, 24.55], [5.06, 0.59, 2.56], [7.09, 1.76, 4.27], [9.14, 2.94, 6.03], [5.07, 0.62, 7.55], [7.01, 1.78, 9.14], [9.2, 0.55, 12.37], [5.32, 0.47, 12.35], [5.03, 0.54, 14.72], [9.14, 2.88, 16.16], [7.1, 1.7, 17.93], [5.08, 0.55, 19.57], [9.12, 2.9, 21.17], [7.1, 1.73, 22.86], [5.06, 0.58, 24.55], [7.09, 4.1, 2.58], [9.12, 5.28, 4.26], [11.13, 6.46, 5.95], [7.12, 4.1, 7.6], [9.06, 5.39, 9.17], [11.17, 6.36, 11.03], [7.09, 4.06, 12.38], [7.13, 4.01, 14.83], [11.16, 6.36, 16.18], [9.13, 5.22, 17.88], [7.1, 4.06, 19.58], [11.15, 6.4, 21.17], [9.12, 5.24, 22.85], [7.09, 4.09, 24.55], [3.29, 1.38, 12.63]]}, "notes_on_the_results": {"doubts": ["For Ge in place of Ni, with one Ni vacancy, at the boundary: its route along [1-10] passes a form with an atom on another element's site, and such routes weren't sought systematically.", "For Ge in place of Ni, with one Ni vacancy, at the boundary: its route along [11-2] passes a form with an atom on another element's site, and such routes weren't sought systematically.", "For Ge in place of Ni, with one Ni vacancy, in the perfect crystal: its route in any direction passes a form with an atom on another element's site, and such routes weren't sought systematically."]}, "run_times": ["search for forms and paths on the learned potential PET-MAD, 2 runs (127 atoms): 31 to 1,744 s each on 16 vCPUs (AMD EPYC, AMD EPYC 9755).", "r²SCAN relaxations of forms, paths and saddles in the DFT code, 11 runs (127 atoms): 8 to 52 s each on one H100.", "force constants on the learned potential PET-MAD, from which DFT's optimiser starts, 8 runs (127 atoms): 31 to 157 s each on 8 vCPUs (AMD EPYC, AMD EPYC 9755, Intel Xeon).", "search for forms and paths on the learned potential PET-MAD, 11 runs (127 atoms): 2 to 515 s each on 8 vCPUs (AMD EPYC, AMD EPYC 9755, Intel Xeon).", "r²SCAN single point, with a search for lower electronic states, in the DFT code, 15 runs (127 atoms): 33 to 46 s each on one H100.", "PBEsol stresses of the perfect crystal, for its lattice, in the DFT code (2 atoms): 5 s on 16 vCPUs (AMD EPYC).", "PBEsol single point, with a search for lower electronic states, in the DFT code, 6 runs (127 atoms): 18 to 26 s each on one H100.", "RPBE stresses of the perfect crystal, for its lattice, in the DFT code (2 atoms): 7 s on 16 vCPUs (AMD EPYC).", "RPBE single point, with a search for lower electronic states, in the DFT code, 7 runs (127 to 128 atoms): 18 to 21 s each on one H100.", "r²SCAN single point, with a search for lower electronic states, in the DFT code, 2 runs (128 atoms): 32 to 71 s each on one H200.", "PBEsol single point, with a search for lower electronic states, in the DFT code, 2 runs (128 atoms): 18 to 24 s each on one H200.", "RPBE single point, with a search for lower electronic states, in the DFT code (128 atoms): 21 s on one H200.", "r²SCAN relaxations of forms, paths and saddles in the DFT code, 4 runs (127 atoms): 303 to 675 s each on 8 vCPUs (AMD EPYC 9755)."]}